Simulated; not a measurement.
{"property": "local vibrational modes of a defect", "host": "hafnon, HfSiO₄", "formula": "HfSiO4", "defect": "Al on a site of Si paired with an interstitial H", "symbol": "Al_Si–H_i", "charge": "0", "space_group_of_the_host": "I4_1/amd", "series": ["Local modes of an interstitial H paired with another defect, in hafnon, HfSiO₄", "Local modes of Al_Si–H_i in hafnon, HfSiO₄, by charge", "Local modes of Al_Si–H_i(0) across hosts"], "method": "Every value is calculated by DFT, and not measured, in the plane-wave PAW program VASP 6.6.1, and is in the meta-GGA r²SCAN unless it's under another method's name. The cell has 96 sites, on the lattice of r²SCAN in our DFT code, with one mean-value k-point, a cutoff of 500 eV and the PAW files Al, H_GW, Hf_sv_GW, O_GW_new and Si. Each run began with a rough one in PBEsol. The form and spin that it starts from were the lowest at this charge in HSE06, in a search of many sites, shapes and spins in our DFT code, on an earlier build, in which this charge is stable for some Fermi levels. That leaves out states whose carrier spreads into the host's bands. Such a search misses a lower form in about 4% of cases. r²SCAN relaxed that start, and moved the light atom (H#1) by ±0.02 Å along three axes. The other force constants began as the perfect supercell's in r²SCAN, with guessed springs for new bonds. Those that a local mode needs were then calculated, by further moves along it, until at least 95% of it lay along calculated moves. That analysis is by our own code. To compare methods, the screened hybrid HSE06 and the GGAs PBEsol and RPBE were each set to relax the defect in that cell, and to move it there along the highest of those modes, up to three (only the highest of a degenerate set), allowing for a small change in their shape. All keep that one lattice. Each method's own would change its values. A stretch's anharmonic levels solve Schrödinger's equation on r²SCAN's curve along that mode alone. That leaves out its coupling to bends, rotation and the neighbours' own motion, which matters most for H between two atoms or in a strong hydrogen bond. There is no dispersion term, spin–orbit coupling, temperature or zero-point expansion of the lattice.", "lab_check": "For modes of H, r²SCAN passed a check against 43 measured lines, mostly stretches, in Si, Ge, III–V and II–VI compounds and oxides. Taking the anharmonic fundamental where one is given, it was 3.3% off on average and 12% at worst, and its changes between defects in one host were 15% off, with the right sign in all 61 that were over 3%. Ten of those stretches have only a harmonic value, which was 5% too high on average. With the same anharmonic shifts, HSE06 was about 4% off (mostly too high), PBEsol 6% (mostly too low) and RPBE 3%. Over both H and heavier atoms, 45 isotope shifts were 4.6% off. Most of the measured lines were read in abstracts, reviews and tables, and no mode in a gap of the host's bands was among them.", "known_error": "In 95 defects in oxides, nitrides and other crystals with wide gaps, a cell of about twice this size changed local modes by 0.5% on average and 2.6% at most, but for one that relaxed otherwise. A 2×2×2 k-mesh changed those of about 120 defects by 0.2% on average and 3% at most. Harder PAW files at 950 eV changed 115 defects' modes by 0.5% on average and 7% at most. Moving every atom changed three defects' by at most 0.2%. A mode near a band's edge can count as local in one cell and not in another, and one can be missed if it's weakly localised, above all in a gap, or if it lies mostly on a displaced neighbour. Under 1,000 cm⁻¹ HSE06's values, which come from its forces, are now and then rough. ", "definitions": "A local mode here lies outside the perfect crystal's phonon bands (over 1% above their top, or in a gap and 2.5% clear of them), and has at least 30% of its kinetic energy on the light atoms and their neighbours. The defect's other atoms may have modes of their own, which are given apart, and only where they were calculated and lie over 2% above the bands. The point group is that of the atoms within about 3 Å of the defect, to 0.05 Å. Modes that it makes degenerate are given as one, at their mean, since the cell's shape and its k-points can split them, and can lower the point group too. Wavenumbers are harmonic unless they're called anharmonic, and are for each element's commonest isotope. Whether a mode shows in infrared absorption or Raman scattering isn't calculated. A light atom's force constants and own wavenumbers are with every other atom held, along its three principal axes, and aren't lines of a spectrum. Its quartiles are those of the wavenumbers among which its kinetic energy along that axis is shared once all atoms move. Inside the host's bands these are rough, since they rest mostly on the perfect crystal's force constants, and are no sharp lines. A small v is a vacancy.", "structure_in_r²SCAN": {"shape": "One H lies between the sites, with 1 O at 0.99 Å. One Al lies on a 4-fold site of Si, with 4 O at 1.70 to 1.80 Å and 1 H at 2.20 Å. Those two atoms are 2.20 Å apart.", "point_group": "C1", "atoms_Å": {"H#1": "0.000 0.000 0.000", "O#2": "0.087 -0.977 0.091", "Hf#3": "-2.038 -1.296 0.549", "Al#4": "1.476 -1.285 -1.013", "O#5": "0.141 1.887 -0.513"}, "largest_force_left_eV/Å": 0.007}, "electrons_in_r²SCAN": {"net_spin_μB": 0, "least_gap_within_one_spin_at_the_k_point_eV": 5.91, "energies_of_other_net_spins_above_it_unrelaxed_eV": {"2 μB": 5.95}}, "top_of_the_host's_phonon_bands_in_r²SCAN": "1117 cm⁻¹, from the force constants of a perfect cell of 180 sites. Those lack the long-range field of the longest longitudinal optical waves, which may lie higher, or in a gap. Without that field a gap among the optical bands can also close, and a mode in it then isn't listed.", "local_modes": [{"r²SCAN_wavenumber_cm⁻¹": 3384, "degeneracy": 1, "lies": "203% above the host's phonon bands", "motion": "It mainly stretches O#2–H#1.", "shares_of_its_kinetic_energy": {"H#1": 0.94, "O#2": 0.06}, "moves_for_a_longest_of_1": {"H#1": "-0.10 0.99 -0.07", "O#2": "0.01 -0.06 0.00"}, "changes_of_bonds_with_those_moves": {"H#1–O#2": 1.06, "H#1–Hf#3": 0.46}, "direction_of_H#1's_move": "86° from the c axis", "isotopes_in_r²SCAN": [{"change": "D in place of H at H#1", "wavenumber_cm⁻¹": 2462, "shift_cm⁻¹": -921.7, "ratio_of_H's_to_D's": 1.374}, {"change": "¹⁸O in place of ¹⁶O at O#2", "wavenumber_cm⁻¹": 3373, "shift_cm⁻¹": -10.8}], "anharmonic_in_r²SCAN": {"fundamental_cm⁻¹": "not given, as the stretch pulls on the neighbours too hard for one coordinate to describe it, which makes its harmonic value rough too", "change_in_O#2–H#1_in_Å_and_energy_in_eV": ["-0.261 2.864", "-0.130 0.479", "0.000 0.000", "0.130 0.245", "0.261 0.712", "0.391 1.166", "0.522 1.509"]}, "by_method_cm⁻¹": {"r²SCAN": 3384, "HSE06": 3459, "PBEsol": 3115, "RPBE": 3254}, "methods'_range_as_%_of_their_mean": 10.4}, {"r²SCAN_wavenumber_cm⁻¹": 1166, "degeneracy": 1, "lies": "4% above the host's phonon bands, but so near them that the longest longitudinal optical waves, which the cell lacks, may reach it", "motion": "H#1 moves across its bond to O#2: a bend, or wag.", "shares_of_its_kinetic_energy": {"H#1": 0.89, "O#2": 0.04}, "moves_for_a_longest_of_1": {"H#1": "0.97 0.07 -0.25", "O#2": "-0.05 -0.01 0.02"}, "changes_of_bonds_with_those_moves": {"H#1–Hf#3": 0.89}, "direction_of_H#1's_move": "75° from the c axis", "isotopes_in_r²SCAN": [{"change": "D in place of H at H#1", "no_value": "It then mixes with other modes, or no longer counts as local."}, {"change": "¹⁸O in place of ¹⁶O at O#2", "wavenumber_cm⁻¹": 1164, "shift_cm⁻¹": -2.5}], "by_method_cm⁻¹": {"r²SCAN": 1166, "HSE06": 1181, "PBEsol": 1135, "RPBE": 1145}, "methods'_range_as_%_of_their_mean": 3.9}, {"r²SCAN_wavenumber_cm⁻¹": 775, "degeneracy": 1, "lies": "in the gap between the host's phonon bands, from 681 to 877 cm⁻¹", "motion": "H#1 moves across its bond to O#2: a bend, or wag.", "shares_of_its_kinetic_energy": {"H#1": 0.72, "O#2": 0.14}, "moves_for_a_longest_of_1": {"H#1": "0.30 0.11 0.95", "O#2": "0.02 0.01 -0.11"}, "changes_of_bonds_with_those_moves": {"H#1–Hf#3": 0.1}, "direction_of_H#1's_move": "19° from the c axis", "isotopes_in_r²SCAN": [{"change": "D in place of H at H#1", "no_value": "It then mixes with other modes, or no longer counts as local."}, {"change": "¹⁸O in place of ¹⁶O at O#2", "wavenumber_cm⁻¹": 770, "shift_cm⁻¹": -5.3}], "by_method_cm⁻¹": {"r²SCAN": 775, "HSE06": 784, "PBEsol": 796, "RPBE": 786}, "methods'_range_as_%_of_their_mean": 2.6}, {"r²SCAN_wavenumber_cm⁻¹": 716, "degeneracy": 1, "lies": "in the gap between the host's phonon bands, from 681 to 877 cm⁻¹, but so near them that the longest longitudinal optical waves, which the cell lacks, may reach it", "motion": "It's mostly a motion of other atoms, with under a tenth of its kinetic energy on H#1.", "shares_of_its_kinetic_energy": {"O#2": 0.58, "Al#4": 0.2, "H#1": 0.07}, "moves_for_a_longest_of_1": {"H#1": "0.28 -0.18 -0.94", "O#2": "0.65 -0.11 -0.30", "Al#4": "-0.30 0.04 0.13"}, "changes_of_bonds_with_those_moves": {"H#1–Hf#3": 0.36}, "isotopes_in_r²SCAN": [{"change": "D in place of H at H#1", "wavenumber_cm⁻¹": 707, "shift_cm⁻¹": -9.5, "ratio_of_H's_to_D's": 1.013}, {"change": "¹⁸O in place of ¹⁶O at O#2", "no_value": "It then mixes with other modes, or no longer counts as local."}]}], "light_atoms_in_r²SCAN": [{"atom": "H#1", "neighbours_Å": {"O#2": 0.985, "Hf#3": 2.477}, "angle_between_them_°": 62, "nearest_N_O_or_F_that_it_faces": "O#5, at 1.96 Å from it and 2.93 Å from O#2, with an angle of 166° at the H", "principal_axes": [{"axis": "-0.10 0.99 -0.07", "force_constant_eV/Å²": 40.0, "own_wavenumber_cm⁻¹": 3286, "quartiles_cm⁻¹": [3380, 3380, 3380]}, {"axis": "0.97 0.08 -0.24", "force_constant_eV/Å²": 4.77, "own_wavenumber_cm⁻¹": 1135, "quartiles_cm⁻¹": [1170, 1170, 1170]}, {"axis": "0.24 0.09 0.97", "force_constant_eV/Å²": 1.98, "own_wavenumber_cm⁻¹": 731, "quartiles_cm⁻¹": [780, 780, 780]}], "harmonic_zero_point_energy_saved_by_D_meV": 91}], "bonds_by_method_Å": {"H#1–O#2": {"r²SCAN": 0.985, "HSE06": 0.981, "PBEsol": 1.007, "RPBE": 0.993}, "H#1···O#5": {"r²SCAN": 1.961, "HSE06": 1.965, "PBEsol": 1.866, "RPBE": 1.893}}, "host_crystal": {"primitive_cell_Å": ["3.2906 3.2906 2.9854", "-3.2906 -3.2906 2.9854", "3.2906 -3.2906 -2.9854"], "supercell_matrices": {"96 sites": [[-2, 0, 0], [0, 0, -2], [-2, -2, -2]]}}, "run_times": ["r²SCAN relaxation, force constants and local modes, in VASP, in the small cell (97 atoms): 4,943 s on 16 vCPUs (AMD EPYC).", "HSE06 relaxation and displacements, in VASP, in the small cell (97 atoms): 3,596 s on 32 vCPUs (AMD EPYC).", "PBEsol relaxation and displacements, in VASP, in the small cell (97 atoms): 372 s on 16 vCPUs (AMD EPYC).", "RPBE relaxation and displacements, in VASP, in the small cell (97 atoms): 968 s on 16 vCPUs (AMD EPYC).", "r²SCAN single point at another spin, in VASP, in the small cell, begun again by direct minimisation as density mixing had failed (97 atoms): 1,931 s on 16 vCPUs (Intel Xeon)."]}